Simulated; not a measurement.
{"formula": "La3BiO3", "space_group": "C2/m", "property": "elastic stiffness", "method": {"name": "r²SCAN, from the stresses under strains of about 1% with the atoms relaxed, at 0 K", "program": "dft", "known_error": "In our tests of r²SCAN on semiconductors and insulators without moments, the bulk modulus was typically 6% from the measured one (167 crystals), and the shear modulus 4%, mostly too high (57)."}, "notes": ["The constants are the independent ones, in Voigt's notation, with x along a and y in the plane of a and b.", "The first three moduli are a polycrystal's, as Hill's means of Reuss's and Voigt's bounds, and they give the sound speeds and the Debye temperature. The hydrostatic bulk modulus is a single crystal's, in the limit of zero pressure. The minimum conductivity is Cahill's estimate of what vibrations alone would carry in the same solid fully disordered, at high temperature, and isn't the crystal's.", "An elastically stable crystal can still have unstable vibrations.", "The values leave out spin–orbit coupling.", "The remaining notes are on the crystal's structure and ground state.", "With spin–orbit coupling a gap in r²SCAN is usually too narrow, so it needn't be nearer the real one than the gap without."], "values": {"bulk_modulus_GPa": 83.2, "shear_modulus_GPa": 34.6, "young_modulus_GPa": 91.2, "poisson_ratio": 0.32, "elastically_stable": true, "elastic_constants_GPa": {"C11": 118, "C12": 67.0, "C13": 52.8, "C22": 159, "C23": 67.9, "C33": 113, "C44": 38.8, "C55": 35.6, "C66": 34.5, "C15": 4.6, "C25": 2.3, "C35": -10.0, "C46": 1.6}, "density_g_per_cm3": 7.09, "hydrostatic_bulk_modulus_GPa": 81.4, "bulk_modulus_bounds_GPa": [81.4, 85.1], "shear_modulus_bounds_GPa": [33.9, 35.3], "universal_anisotropy_index": 0.24, "bulk_over_shear_modulus": 2.41, "young_moduli_along_x_y_z_GPa": [81.5, 104, 73.3], "linear_compressibilities_along_x_y_z_per_TPa": [4.93, 1.84, 5.52], "longitudinal_sound_speed_km_per_s": 4.27, "transverse_sound_speed_km_per_s": 2.21, "mean_sound_speed_km_per_s": 2.47, "debye_temperature_K": 261, "minimum_lattice_thermal_conductivity_W_per_m_K": 0.61}, "structure": {"cell": {"a": 13.94, "b": 4.163, "c": 12.413, "beta": 118.75}, "sites": [["La", "4i", 0.1206, 0, 0.4426], ["La", "4i", 0.1284, 0, 0.9024], ["La", "4i", 0.3487, 0, 0.7951], ["Bi", "4i", 0.3772, 0, 0.3171], ["O", "4i", 0.0633, 0, 0.2007], ["O", "4i", 0.3105, 0, 0.5897], ["O", "4i", 0.3405, 0, 0.9885]], "relaxed_in": "r²SCAN", "starting_structure": "a guess, made by putting other elements into another crystal's structure, and relaxing or resizing it with learned potentials"}, "ground_state": {"method": "r²SCAN", "program": "dft", "energy_above_hull_meV_per_atom": 0, "magnetic_order": "none"}, "notes_on_the_results": {"notes": ["The remaining notes are on the crystal's structure and ground state.", "At its size, the gap in r²SCAN is typically 20 to 40% too narrow, by our tests, and can be under half the real one."]}, "run_times": {"this_property": ["r²SCAN relaxation in a fixed cell for the elastic constants, 9 runs (14 atoms, 180 k-points): from 49 s to 4.5 min (both of those: 7 steps) on 16 vCPUs, summing to 16 min.", "r²SCAN single point for the elastic constants (14 atoms, 180 k-points): 16 s on 16 vCPUs (Intel Xeon).", "Together these used 4.4 vCPU-hours."]}}